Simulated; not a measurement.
{"property": "how strain changes a point defect's energies", "host": "α-quartz", "formula": "SiO2", "defect": "Hf on a site of Si paired with an interstitial K", "symbol": "Hf_Si–K_i", "method": "Plane-wave PAW DFT, in a supercell of 144 sites with one k-point away from Γ, Gaussian smearing of 0.01 eV and no symmetry, at 0 K and without vibrations, dispersion or spin–orbit coupling. Each charge starts from its own lowest site, structure and spin, which a search of many sites, rebonded shapes and random moves had found in r²SCAN and HSE06, without strain and with an older build. HSE06 relaxed the atoms to 0.005 eV/Å without strain, and to 0.01 at each strain of the series. DD-r²SCAN and r²SCAN each moved the atoms again, without strain. Each method has its own lattice and elastic constants, and its cutoff's middle is 510 eV in HSE06, 570 eV in DD-r²SCAN and 570 eV in r²SCAN. DD-r²SCAN is a dielectric-dependent global hybrid on r²SCAN, whose 41.7% of exact exchange is the inverse of r²SCAN's optical permittivity. G₀W₀ gives only the slope of the host's gap, on r²SCAN's orbitals and lattice and among 4×4×2 k-points, and warned that its gap or screening isn't converged. Each relaxed cell was searched for lower electronic states. A strained one starts from the unstrained structure and magnetic order, so another form may come lower under strain. Dipoles come from the stress less the perfect supercell's, averaged over the defect's own symmetry. Charged formation energies have Kumagai and Oba's correction, with r²SCAN's static permittivity and its slope in the strain. Their dipoles take the band edge's own slope, in place of the program's estimated offset.", "known_error": "Against measurements, and as a share of their mean size, HSE06 missed the volumes of 12 dopants in Si, Ge, GaAs and diamond by 20% on average, the pressure shifts of 16 levels in Si, Ge, GaAs and InP by 19%, and the traceless dipoles of 6 defects in Si and diamond by 26%, with every clear sign right. Most of those levels' shifts are largely the band's own. No other host was checked, and so no oxide or nitride.", "definitions": "Strain and stress are positive in tension. The conventional cell's a lies along x and its b in the plane of x and y, and tensors are listed as xx, yy, zz, yz, xz and xy. The elastic dipole is minus the formation energy's slope in the strain, with the atoms' chemical potentials fixed. The relaxation volume is that energy's slope in the pressure, where 1 Å³ is 6.24 meV/GPa. It's the crystal's change of volume at a fixed number of sites. An atom's listed neighbours are only its nearest, and may leave out bonds that are over about a tenth longer. A charged defect's values depend on where its electrons go, and have the Fermi level tied to the valence band's top unless they name the conduction band. Where a strain splits either edge, dipoles and slopes take its mean, while the series takes the highest valence state and the lowest conduction one. Under biaxial strain the crystal is a film on the named plane with a free face, and under uniaxial stress a bar along the named direction with free sides, both by linear elasticity. Slopes are for the printed orientation under each equivalent plane or direction. The series takes at each sign the one that lowers the energy most, as if the defect could turn. The values hold only for the printed form and its copies under the host's symmetry. Any form on an unlike site or along an unlike bond wasn't strained, though it can lie close in energy and have slopes of the other sign.", "notes": ["In this host relaxation volumes, and the slopes that follow from them, can depend on the supercell's size. In r²SCAN a larger supercell changed 5 of 14 tested states' relaxation volumes in this host by 12 to 26%.", "A charged state's volume from the pressure series' energies is rough in this host. A level that involves a strongly relaxed state can depend on the cell. ", "By the search it can also take the charge -1, at which it wasn't strained.", "In HSE06 even the far atoms around the charge +1 moved by a mean 0.13 Å, so its dipole probably depends on the supercell."], "host_crystal": {"space_group": "P3_221", "a_b_c_Å": {"HSE06": [4.982, 4.982, 5.467], "DD-r²SCAN": [4.904, 4.904, 5.392], "r²SCAN": [4.919, 4.919, 5.416]}, "volume_per_atom_Å3": {"HSE06": 13.06, "DD-r²SCAN": 12.48, "r²SCAN": 12.61}, "bulk_modulus_GPa": {"HSE06": 32, "DD-r²SCAN": 36, "r²SCAN": 38}, "elastic_constants_in_HSE06_GPa": {"C11": 87, "C12": -3, "C13": 7, "C14": 20, "C24": -20, "C33": 94, "C44": 55, "C56": 20, "C66": 45}, "band_gap_eV": {"HSE06": 7.7, "DD-r²SCAN": 10.63, "r²SCAN": 6.61}, "gap_under_pressure_meV_per_GPa": {"HSE06": 105.0, "DD-r²SCAN": 129.0, "r²SCAN": 93.1, "G₀W₀": 77.2}, "dipole_to_add_per_unit_charge_for_the_conduction_band_in_HSE06_eV": [3.5, 3.5, 3.0, 0.0, 0.0, 0.0]}, "states": [{"charge": 1, "net_spin_μB": 0, "structure_in_HSE06": {"point_group_within_0.1_Å": "1", "in_words": "One Hf has 4 O at 1.91 to 1.97 Å, and lies 0.33 Å from a site of Si, which in the perfect crystal has 4 neighbours at a mean 1.61 Å. One K lies between the sites, with 6 O at 2.43 to 2.76 Å, 6 Si at 2.97 to 3.28 Å and 2 O at 3.04 to 3.10 Å. One O lies between the sites, with 2 Si at 1.62 Å. A site of O, which in the perfect crystal has 2 neighbours at a mean 1.61 Å, is empty, with 1 Si at 1.70 Å and 1 Si at 1.99 Å from its middle. The host's other largest moves are O by 0.59 Å, O by 0.59 Å, O by 0.58 Å and Si by 0.53 Å.", "nearest_atoms_Å": ["Hf 2.01 -1.58 1.80", "O -1.45 -0.21 -0.81", "K 0.48 1.30 -0.70", "Si -2.25 0.83 -1.76", "Si -0.77 -1.47 -0.06", "O 1.40 -3.15 2.70", "O 2.17 -0.21 3.10", "O 3.81 -1.77 1.19", "O 0.69 -1.00 0.45", "O 2.74 2.19 -0.72", "O -3.23 -0.07 -2.64", "O 1.16 2.87 1.28", "O -1.15 1.61 -2.68", "O 2.41 -0.02 -2.16", "O -1.33 3.30 0.70", "Si 2.37 3.40 0.31", "O -0.17 3.96 -2.15", "Si -0.33 2.98 1.95", "Si 3.52 0.99 -1.52", "Si -0.49 2.95 -3.36"]}, "Bader_charges_and_volumes_in_HSE06": "Hf +2.74 e and 12.4 Å³; K +0.85 e and 16.4 Å³; O -1.68 e and 16.1 Å³; the perfect host's O -1.68 e and 18.2 Å³; the perfect host's Si +3.35 e and 2.7 Å³", "elastic_dipole_eV": {"HSE06": [14.7, 7.1, 8.2, -1.7, 1.8, 5.6], "DD-r²SCAN": [16.5, 8.3, 9.6, -1.8, 1.9, 6.3], "r²SCAN": [16.8, 8.9, 10.2, -1.5, 1.8, 6.1]}, "relaxation_volume_Å3": {"HSE06": 50.7, "DD-r²SCAN": 51.8, "r²SCAN": 51.0}, "relaxation_volume_with_the_Fermi_level_at_the_conduction_band_Å3": {"HSE06": 67.5, "DD-r²SCAN": 72.5, "r²SCAN": 65.9}, "slopes_of_the_formation_energy": {"meV_per_%_of_biaxial_strain": {"(0 0 1)": {"HSE06": -205, "DD-r²SCAN": -233, "r²SCAN": -234}}, "meV_per_%_of_strain_under_uniaxial_stress": {"[1 0 0]": {"HSE06": -144, "DD-r²SCAN": -154, "r²SCAN": -149}, "[1 1 0]": {"HSE06": -120, "DD-r²SCAN": -128, "r²SCAN": -127}, "[0 1 0]": {"HSE06": -31, "DD-r²SCAN": -17, "r²SCAN": -16}}}}], "agreement_of_the_methods": "Each of the defect's volumes and slopes has 3 methods. Of the 6 that aren't close to zero, they agree on every sign, and their range is a median 8% of the largest size.", "series_in_HSE06": {"hydrostatic_pressure": {"volume_change_%": [-1.5, 0.0, 1.5], "pressure_GPa": [0.52, 0.0, -0.45], "band_gap_eV": [7.754, 7.702, 7.649], "charge_+1": {"change_in_formation_energy_meV": [157, 0, -141], "the_same_at_the_conduction_band_meV": [209, 0, -194], "mean_distance_from_Hf_to_its_4_nearest_O_Å": [1.925, 1.924, 1.924], "mean_distance_from_K_to_its_5_nearest_O_Å": [2.525, 2.531, 2.537]}}, "biaxial_strain_on_(0 0 1)": {"strain_%": [-2.0, -1.0, 0.0, 1.0, 2.0], "stress_GPa": [-1.82, -0.88, 0.0, 0.78, 1.53], "volume_change_per_unit_strain": 1.85, "band_gap_eV": [7.834, 7.768, 7.702, 7.633, 7.55], "rise_of_the_valence_top_beyond_its_mean_slope_meV": [-1, -1, 0, 4, 21], "charge_+1": {"change_in_formation_energy_meV": [443, 213, 0, -192, -357], "the_same_at_the_conduction_band_meV": [575, 279, 0, -261, -509], "mean_distance_from_Hf_to_its_4_nearest_O_Å": [1.924, 1.924, 1.924, 1.924, 1.923], "mean_distance_from_K_to_its_5_nearest_O_Å": [2.518, 2.525, 2.531, 2.536, 2.545]}}, "uniaxial_stress_along_[1 0 0]_unless_another_is_named": {"strain_%": [-1.0, 0.0, 1.0], "stress_GPa": [-0.8, 0.0, 0.8], "volume_change_per_unit_strain": 0.89, "band_gap_eV": [7.733, 7.702, 7.657], "rise_of_the_valence_top_beyond_its_mean_slope_meV": [0, 0, 13], "charge_+1": {"direction": ["[0 1 0]", null, "[1 0 0]"], "change_in_formation_energy_meV": [31, 0, -129], "the_same_at_the_conduction_band_meV": [62, 0, -174], "mean_distance_from_Hf_to_its_4_nearest_O_Å": [1.925, 1.924, 1.925], "mean_distance_from_K_to_its_5_nearest_O_Å": [2.525, 2.531, 2.536]}}}, "run_times": ["HSE06 relaxation and search for lower states of the perfect supercell, in the DFT code (144 atoms): 24 s on one H200.", "HSE06 relaxation and search for lower states, in the DFT code (145 atoms): 42 s on one H100.", "HSE06 relaxations and searches for lower states under strain of the perfect supercell, in the DFT code (144 atoms): 37 s on one H100.", "HSE06 relaxations and searches for lower states under strain of the perfect supercell, in the DFT code, 3 runs (144 atoms): 38 to 68 s each on one H200.", "HSE06 relaxations and searches for lower states under strain, in the DFT code (145 atoms): 147 s on one H100.", "DD-r²SCAN relaxation and search for lower states of the perfect supercell, in the DFT code (144 atoms): 47 s on one H200.", "DD-r²SCAN relaxation and search for lower states, in the DFT code (145 atoms): 63 s on one H100.", "r²SCAN relaxation and search for lower states of the perfect supercell, in the DFT code (144 atoms): 97 s on 8 vCPUs (AMD EPYC).", "r²SCAN relaxation and search for lower states, in the DFT code (145 atoms): 248 s on 8 vCPUs (AMD EPYC 9755)."]}